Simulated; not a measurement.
{"formula": "Ba4MgSbO8", "space_group": "Cmmm", "property": "plasma frequency and Fermi velocity", "method": {"name": "r²SCAN", "program": "The DFT code and BoltzTraP2 26.3.1", "known_error": "In our tests on 28 metals, its plasma frequencies missed the measured ones by 13% in the median and were mostly too high, most of all in the magnets Fe and FeSn, at 1.7 and 2.6 times the measured."}, "notes": ["BoltzTraP2 interpolated the bands from 428 irreducible k-points. The sums over the Fermi surface are at 300 K, without spin–orbit coupling. The plasma frequency is Drude's, unscreened. All electrons are taken to have one mean free path λ, which isn't calculated. Correlations that make electrons heavier are left out.", "These are the figures of the magnetic order that is given, and can change much with that order.", "The remaining notes are on the crystal's structure and ground state.", "r²SCAN can give a metal moments that are too large, or that the real one lacks, and can choose the wrong order."], "caution": "Some of these results are doubtful; see the notes after them.", "structure": {"cell": {"a": 5.746, "b": 13.477, "c": 5.794}, "sites": [["Ba", "4i", 0, 0.358, 0], ["Ba", "4j", 0, 0.1435, 0.5], ["Mg", "2a", 0, 0, 0], ["Sb", "2c", 0.5, 0, 0.5], ["O", "4i", 0, 0.1592, 0], ["O", "4j", 0, 0.3494, 0.5], ["O", "8o", 0.2559, 0, 0.257]], "relaxed_in": "r²SCAN", "starting_structure": "a guess, made by putting other elements into another crystal's structure, and relaxing or resizing it with learned potentials"}, "values": {"plasma_frequency_eV": 1.19, "rms_fermi_velocity_1e5_m_per_s": 1.66, "resistivity_times_mean_free_path_1e-16_ohm_m2": 67.8, "lowest_plasma_frequency_eV": 0.4, "highest_plasma_frequency_eV": 1.94, "resistivity_times_mean_free_path_along_best_axis_1e-16_ohm_m2": 28.3, "resistivity_times_mean_free_path_along_worst_axis_1e-16_ohm_m2": 312, "spin_polarisation_of_current_percent": -100}, "ground_state": {"method": "r²SCAN", "program": "dft", "energy_above_hull_meV_per_atom": 0, "magnetic_order": "ferromagnetic", "kind_of_order_is_decided_in_this_method": false}, "notes_on_the_results": {"notes": ["The plasma frequency is 1.94 eV along a, 0.55 along b and 0.40 along c, with a root mean square of 1.19.", "The resistivity times λ is 28.3 × 10⁻¹⁶ Ω m² along a, 175 along b and 312 along c, with a harmonic mean of 67.8.", "The mean plasma frequency is 0.01 eV for the majority spin and 1.19 eV for the minority spin, which add in squares. In these sums the two spins have 0.00 and 0.31 states per eV and atom. With one relaxation time, the current's spin polarisation is 100%, in favour of the minority spin.", "Its free electrons move almost only along one direction. Such a metal often opens a gap by a Peierls distortion, which needs a larger cell or less symmetry than the relaxation allows.", "The remaining notes are on the crystal's structure and ground state.", "The magnetic order is undecided, since the lowest states are too close to rank with confidence.", "The ground state's Fermi level lies about 0.3 eV below a gap of about 3.7 eV, with 1 hole between them for every 14 atoms. The crystal's carriers and moments are those of holes in its anions' p bands. A functional without exact exchange spreads such holes too far, and so can a hybrid on the same symmetric structure. A real crystal would probably trap them, on single anions or in bonds between two, and not be a magnetic metal."]}, "run_times": {"this_property": ["r²SCAN single point with band energies, 5 runs (14 atoms, 576 k-points, spin-polarised): from 23 s (bands at 70 k-points) to 54 s (bands at 320 k-points) on 16 vCPUs (AMD EPYC), summing to 3.6 min.", "BoltzTraP2, band interpolation and Boltzmann transport, 3 runs (14 atoms, 9 bands): from 3 s (70 irreducible k-points) to 5 s (428 irreducible k-points) on 4 vCPUs (AMD EPYC), summing to 12 s.", "Together these used 59 vCPU-minutes."]}}